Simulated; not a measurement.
{"material": "F-43m AlSb(111)B on P6₃22 BaAl₂O₄(0001)", "family": "junctions of semiconductors and insulators", "design": {"substrate": "BaAl2O4", "film": "AlSb", "fit": 1}, "method": "One abrupt interface between two stoichiometric slabs in vacuum, at 0 K, with the film strained to the substrate. Indices are on the axes of each space group's standard setting. Each crystal was relaxed beforehand in r²SCAN+rVV10 in VASP. The learned potential PET-MAD ranked its faces and endings, and with D3 chose the arrangement, and but for magnetic metals and some other magnets set the film's thinning and inner displacements and each slab's far face, which DFT holds as they are. r²SCAN+rVV10 in our DFT code (PAW, 480 eV, dipole correction) relaxed up to 6 Å on each side of the interface, and the same atoms of each slab alone, for up to three pairs of endings. The values are those of the pair with the highest work of separation less the cost of its two cuts, which is the potential's less what the bare slabs gain in DFT. Band edges are those of the unstrained bulk crystals in HSE06, plus any spin–orbit shift from r²SCAN in VASP, lined up by the atoms' potentials in each slab's middle, and followed to the interface along any field there.", "check_against_measurements": {"summary": "The valence offsets were compared with published measurements on 103 pairs, whatever face was measured, and the conduction offsets on 40, many of them derived from measured gaps. They were 0.91 and 0.93 eV off (root mean square). Half of the valence offsets were within 0.38 eV, but 19 missed by over 1 eV, and the worst by 3.9 eV. Sorted afterwards, those with a face that is said to be made neutral by a partly filled plane, or with a warning of a field, did no better than predicting no change, and those with a gap of over 6 eV were about 1.2 eV off. The work and the dipole are unchecked. About a fifth of the library was added after this comparison: most of its magnets, ordered alloys and semimetals, every crystal of over 24 atoms, and those with Pr, Nd or a noble gas.", "properties": {"valence offset": {"bar": "missed, with a mean error in a change of 0.92 eV, against a bar of 0.35 and 1.76 for predicting no change", "least_change_taken_as_resolved": "0.95 eV"}, "conduction offset": {"bar": "missed, with a mean error in a change of 0.70 eV, against a bar of 0.35 and 1.42 for predicting no change", "least_change_taken_as_resolved": "0.95 eV"}}}, "known_limit": "Our DFT code often warns that a k-mesh, which is shifted off Γ, lacks the crystal's symmetry. For 107 bulk crystals with that warning, the HSE06 gaps were within 0.1 eV of VASP's. Its effect on the slabs is untested.", "warnings": ["Nothing tests how far the two crystals would react in time, or whether this interface could be grown. Other faces, endings or oxygen contents can give very different values."], "caution": "Some of these results are doubtful; see the notes after them.", "substrate": {"formula": "BaAl2O4", "space_group": "P6_322", "lattice_lengths_A": [5.183, 5.183, 8.867], "face": "(0001)", "cells_in_the_ending": 1, "outer_planes_before_relaxing": "Al, O₃ at 0.5 Å, Al at 1.0 Å, BaO at 2.7 Å", "on_the_relaxed_bare_face": "each element's outermost atom lies at a depth of 0.0 Å for Al, 0.2 Å for O and 2.4 Å for Ba", "hse06_gap_eV": 5.63, "r2scan_rvv10_gap_without_spin_orbit_coupling_eV": 4.43, "spin_orbit_coupling_included": true, "bare_ionisation_energy_eV": 7.17, "bare_electron_affinity_eV": 1.54}, "film": {"formula": "AlSb", "space_group": "F-43m", "lattice_lengths_A": [6.165, 6.165, 6.165], "face": "(111)B", "cells_in_the_ending": 4, "outer_planes_before_relaxing": "Al, Sb₄ at 2.7 Å", "on_the_relaxed_bare_face": "each element's outermost atom lies at a depth of 0.0 Å for Al and 0.8 Å for Sb", "note": "The lattice lengths are the unstrained crystal's, and the bare levels the strained film's.", "hse06_gap_eV": 1.55, "r2scan_rvv10_gap_without_spin_orbit_coupling_eV": 1.45, "spin_orbit_coupling_included": true, "bare_ionisation_energy_eV": 4.96, "bare_electron_affinity_eV": 3.41}, "fit": "4 cells of AlSb(111)B on 3 of BaAl₂O₄(0001), with [10-1] along [1-100], in 69.8 Å² and 161 atoms; the film is strained by +3.0% and +3.0% in the plane and −1.6% along its normal", "values": {"valence_offset_eV": 3.51, "conduction_offset_eV": -0.57, "work_of_separation_J_per_m2": 1.7, "shortest_distance_across_A": 1.84, "interface_dipole_eV": 1.3, "alignment": "straddling (type I), with the lower conduction edge in AlSb and the higher valence edge in AlSb"}, "standard_errors": {}, "definitions": {"valence_offset_eV": "The film's valence edge less the substrate's.", "conduction_offset_eV": "The film's conduction edge less the substrate's.", "work_of_separation_J_per_m2": "The energy to part the interface into two relaxed slabs, with the film still strained.", "shortest_distance_across_A": "The shortest distance between an atom of the substrate and one of the film.", "interface_dipole_eV": "How far joining raises the film's levels against the substrate's, from where a common vacuum level puts them."}, "search": ["the learned potential PET-MAD, with D3's dispersion, relaxed 64 placings of 4 pairs of endings, and has a work of separation of 1.67 J/m² for this one", "BaAl₂O₄ ends, before relaxing and in one cell of its face, in Al, O₃ at 0.5 Å, Al at 1.0 Å, BaO at 2.7 Å", "AlSb(111)B is made neutral by a partly filled outer plane, and ends, before relaxing and in 4 cells of its face, in Al, Sb₄ at 2.7 Å"], "other_endings": ["in the same DFT with BaAl₂O₄ ending in BaO, Al at 1.7 Å, O₃ at 2.2 Å, Al at 2.7 Å, which ranks 0.63 J/m² behind: valence offset +2.91 eV, conduction offset −1.17 eV, dipole +1.88 eV and work of separation 1.06 J/m², with a bare ionisation energy of 5.99 eV for BaAl₂O₄ and Al–O nearest across (its joined cell's furthest atom, of Al, moved 2.65 Å; less sure, for a field in a slab, states deep in a bare slab's gap, a rearranged joined cell and a rearranged bare slab)", "in the same DFT with BaAl₂O₄ ending in BaO, Al at 1.7 Å, O₃ at 2.2 Å, Al at 2.7 Å and AlSb ending in Sb₃, Al₄ at 0.9 Å, which ranks 1.45 J/m² behind: valence offset +2.83 eV, conduction offset −1.25 eV, dipole +2.45 eV and work of separation 0.40 J/m², with a bare ionisation energy of 5.99 eV for BaAl₂O₄, a bare ionisation energy of 5.61 eV for AlSb and Sb–O nearest across (its joined cell's furthest atom, of Al, moved 1.09 Å; less sure, for a field in a slab and states deep in a bare slab's gap)"], "bonding": "shortest distance across 1.84 Å (Al–O, the film's atom first); contacts within 1.17 times their covalent radii and 0.7 Å of both atoms' shortest: Al–O 4.3 per nm² at 1.84–1.85 Å, Sb–Al 4.3 per nm² at 2.76–2.77 Å", "structure": {"cell_A": [[0.0, 8.978, 0.0], [-7.775, -4.489, 0.0], [0.0, 0.0, 57.6]], "symbols": "Ba O Al O O O Al Ba O Al O O O Al Ba O Al O O O Al Ba O Al O O O Al Ba O Al O O O Al Ba O Al O O O Al Ba O Al O O O Al Ba O Al O O O Al Ba O Al O O O Al Ba O Al O O O Al Ba O Al O O O Al Ba O Al O O O Al Ba O Al O O O Al Ba O Al O O O Al Ba O Al O O O Al Al Al Al Sb Sb Sb Sb Al Al Al Al Sb Sb Sb Sb Al Al Al Al Sb Sb Sb Sb Al Al Al Al Sb Sb Sb Sb Al Al Al Al Sb Sb Sb Sb Al Al Al Al Sb Sb Sb Sb Al Al Al Al Sb Sb Sb Sb Al", "substrate_atoms": 105, "positions_from_the_learned_potential_A": [[-5.19, -0.0, 6.89], [-2.58, 1.5, 6.63], [-2.59, 1.5, 8.36], [-6.87, 2.91, 8.95], [-4.27, 1.58, 8.94], [-4.42, 4.5, 8.95], [-5.18, 2.99, 9.42], [-5.18, 0.0, 11.16], [-5.18, 2.99, 11.16], [-5.18, 2.99, 12.91], [-5.95, 4.49, 13.38], [-6.09, 1.58, 13.38], [-3.5, 2.91, 13.38], [-2.59, 1.5, 13.86], [-5.18, -0.0, 15.6], [-2.59, 1.5, 15.6], [-2.59, 1.5, 17.34], [-6.86, 2.91, 17.82], [-4.27, 1.58, 17.82], [-4.41, 4.49, 17.82], [-5.18, 2.99, 18.29], [-5.18, -0.0, 20.03], [-5.18, 2.99, 20.03], [-5.18, 2.99, 21.77], [-5.95, 4.49, 22.25], [-6.09, 1.58, 22.25], [-3.5, 2.91, 22.25], [-2.6, 1.5, 22.74], [-5.18, -0.0, 24.19], [-2.84, 1.44, 24.48], [-2.67, 1.51, 26.22], [-6.83, 2.81, 26.7], [-4.38, 1.53, 26.93], [-4.47, 4.44, 26.37], [-5.24, 3.17, 27.25], [-0.0, -0.0, 6.89], [-5.18, 5.98, 6.63], [-5.18, -2.99, 8.36], [-1.69, 2.91, 8.95], [-6.86, -2.91, 8.94], [-7.01, 0.01, 8.95], [-0.0, 2.99, 9.42], [-0.0, 0.0, 11.16], [-7.77, -1.5, 11.16], [-7.78, -1.5, 12.91], [-0.77, 4.49, 13.38], [-0.91, 1.58, 13.38], [-6.09, -1.58, 13.38], [-5.18, -2.99, 13.86], [0.0, 0.0, 15.6], [-5.18, -2.99, 15.6], [-5.18, -2.99, 17.34], [-1.68, 2.91, 17.82], [-6.86, -2.91, 17.82], [-7.01, -0.0, 17.82], [-7.78, -1.5, 18.29], [0.0, 0.0, 20.03], [-7.78, -1.5, 20.03], [-7.78, -1.5, 21.77], [-0.77, 4.49, 22.25], [-0.91, 1.58, 22.25], [-6.09, -1.58, 22.25], [-5.18, 5.99, 22.74], [-0.01, -0.0, 24.66], [-5.1, -2.74, 24.48], [-5.14, -2.94, 26.22], [-1.62, 2.89, 26.37], [-6.8, -2.83, 26.68], [-6.92, -0.06, 26.94], [-0.13, 2.86, 27.25], [-2.6, 4.49, 6.89], [-7.77, 1.5, 6.63], [-0.0, 5.99, 8.36], [-4.28, -1.58, 8.95], [-1.68, 6.07, 8.94], [-1.82, 0.01, 8.95], [-2.59, -1.5, 9.42], [-2.59, 4.49, 11.16], [-2.59, 7.48, 11.16], [-2.59, 7.48, 12.91], [-3.36, -0.0, 13.38], [-3.5, 6.07, 13.38], [-0.91, 7.4, 13.38], [-0.0, 5.99, 13.86], [-2.59, 4.49, 15.6], [-0.0, 5.99, 15.6], [-0.0, 5.99, 17.34], [-4.27, -1.58, 17.82], [-1.68, 6.07, 17.82], [-1.82, -0.0, 17.82], [-2.59, 7.48, 18.29], [-2.59, 4.49, 20.03], [-2.59, 7.48, 20.03], [-2.59, 7.48, 21.77], [-3.36, -0.0, 22.25], [-3.5, 6.07, 22.25], [-0.91, 7.4, 22.25], [-0.0, 5.98, 22.74], [-2.6, 4.49, 24.42], [-7.6, 1.31, 24.48], [-7.76, 1.43, 26.22], [-4.27, -1.47, 26.94], [-1.71, 6.14, 26.37], [-1.94, 0.02, 26.7], [-2.42, 7.44, 27.25], [-7.68, 4.33, 50.93], [-4.07, 2.24, 50.92], [-7.67, 0.17, 50.93], [-1.3, 2.25, 50.84], [-5.06, 4.7, 50.96], [-1.53, 6.74, 50.97], [-5.06, -0.21, 50.96], [-1.3, 2.25, 48.13], [-5.19, 4.49, 48.27], [-1.3, 6.74, 48.27], [-5.19, 0.01, 48.27], [-2.61, 4.5, 47.38], [-6.47, -2.24, 47.38], [-2.6, -0.01, 47.38], [-6.49, 2.25, 47.38], [-2.6, 4.48, 44.71], [-6.48, -2.25, 44.71], [-2.6, -0.01, 44.71], [-6.48, 2.24, 44.71], [-3.89, 6.73, 43.88], [-0.01, 4.48, 43.88], [-3.89, 2.24, 43.88], [-0.01, 8.97, 43.88], [-3.89, 6.73, 41.21], [-0.0, 4.48, 41.21], [-3.89, 2.24, 41.21], [-0.0, 8.97, 41.21], [-5.19, -0.01, 40.38], [-1.3, 6.73, 40.38], [-5.19, 4.48, 40.38], [-1.3, 2.24, 40.38], [-5.19, -0.01, 37.7], [-1.3, 6.73, 37.7], [-5.19, 4.48, 37.7], [-1.3, 2.24, 37.7], [-6.49, 2.24, 36.87], [-2.6, -0.01, 36.87], [-6.49, -2.25, 36.87], [-2.6, 4.48, 36.87], [-6.48, 2.24, 34.2], [-2.6, -0.01, 34.2], [-6.48, -2.25, 34.2], [-2.6, 4.48, 34.2], [-0.0, 8.97, 33.37], [-3.86, 2.24, 33.38], [-0.02, 4.51, 33.38], [-3.91, 6.7, 33.38], [-0.01, -0.0, 30.67], [-3.76, 2.25, 30.7], [-0.09, 4.61, 30.7], [-3.96, 6.61, 30.7], [-1.12, 2.31, 29.79], [-5.22, 4.3, 29.79], [-1.45, 6.85, 29.79], [-5.19, 0.0, 30.16], [-5.19, -0.0, 27.58]], "relaxed_positions_A": [[-5.19, -0.0, 6.89], [-2.58, 1.5, 6.63], [-2.59, 1.5, 8.36], [-6.87, 2.91, 8.95], [-4.27, 1.58, 8.94], [-4.42, 4.5, 8.95], [-5.18, 2.99, 9.42], [-5.18, 0.0, 11.16], [-5.18, 2.99, 11.16], [-5.18, 2.99, 12.91], [-5.95, 4.49, 13.38], [-6.09, 1.58, 13.38], [-3.5, 2.91, 13.38], [-2.59, 1.5, 13.86], [-5.18, 0.0, 15.6], [-2.59, 1.5, 15.6], [-2.59, 1.5, 17.34], [-6.86, 2.91, 17.82], [-4.27, 1.58, 17.82], [-4.41, 4.49, 17.82], [-5.18, 2.99, 18.29], [-5.18, 0.0, 20.03], [-5.18, 2.99, 20.03], [-5.18, 2.99, 21.77], [-5.95, 4.49, 22.25], [-6.09, 1.58, 22.25], [-3.5, 2.91, 22.25], [-2.6, 1.5, 22.75], [-5.18, -0.0, 24.2], [-2.86, 1.45, 24.48], [-2.67, 1.51, 26.22], [-6.82, 2.81, 26.68], [-4.38, 1.52, 26.94], [-4.47, 4.43, 26.36], [-5.24, 3.17, 27.25], [-0.0, -0.0, 6.89], [-5.18, 5.98, 6.63], [-5.18, -2.99, 8.36], [-1.69, 2.91, 8.95], [-6.86, -2.91, 8.94], [-7.01, 0.01, 8.95], [-0.0, 2.99, 9.42], [-0.0, 0.0, 11.16], [-7.77, -1.5, 11.16], [-7.78, -1.5, 12.91], [-0.77, 4.49, 13.38], [-0.91, 1.58, 13.38], [-6.09, -1.58, 13.38], [-5.18, -2.99, 13.86], [0.0, 0.0, 15.6], [-5.18, -2.99, 15.6], [-5.18, -2.99, 17.34], [-1.68, 2.91, 17.82], [-6.86, -2.91, 17.82], [-7.01, 0.0, 17.82], [-7.78, -1.5, 18.29], [0.0, 0.0, 20.03], [-7.78, -1.5, 20.03], [-7.78, -1.5, 21.77], [-0.77, 4.49, 22.25], [-0.91, 1.58, 22.25], [-6.09, -1.58, 22.25], [-5.18, 5.99, 22.75], [-0.0, -0.0, 24.69], [-5.09, -2.74, 24.48], [-5.14, -2.94, 26.22], [-1.61, 2.89, 26.37], [-6.8, -2.82, 26.68], [-6.91, -0.06, 26.94], [-0.13, 2.85, 27.26], [-2.6, 4.49, 6.89], [-7.77, 1.5, 6.63], [0.0, 5.99, 8.36], [-4.28, -1.58, 8.95], [-1.68, 6.07, 8.94], [-1.82, 0.01, 8.95], [-2.59, -1.5, 9.42], [-2.59, 4.49, 11.16], [-2.59, 7.48, 11.16], [-2.59, 7.48, 12.91], [-3.36, 0.0, 13.38], [-3.5, 6.07, 13.38], [-0.91, 7.4, 13.38], [0.0, 5.99, 13.86], [-2.59, 4.49, 15.6], [0.0, 5.99, 15.6], [0.0, 5.99, 17.34], [-4.27, -1.58, 17.82], [-1.68, 6.07, 17.82], [-1.82, 0.0, 17.82], [-2.59, 7.48, 18.29], [-2.59, 4.49, 20.03], [-2.59, 7.48, 20.03], [-2.59, 7.48, 21.77], [-3.36, 0.0, 22.25], [-3.5, 6.07, 22.25], [-0.91, 7.4, 22.25], [-0.0, 5.98, 22.75], [-2.59, 4.49, 24.43], [-7.6, 1.29, 24.48], [-7.75, 1.42, 26.22], [-4.27, -1.47, 26.94], [-1.7, 6.14, 26.36], [-1.94, 0.01, 26.68], [-2.41, 7.44, 27.25], [-7.67, 4.35, 50.96], [-4.07, 2.26, 50.96], [-7.67, 0.18, 50.96], [-1.29, 2.26, 50.88], [-5.05, 4.71, 51.0], [-1.52, 6.75, 51.0], [-5.05, -0.19, 51.0], [-1.29, 2.27, 48.17], [-5.18, 4.51, 48.31], [-1.29, 6.75, 48.31], [-5.18, 0.03, 48.31], [-2.6, 4.52, 47.41], [-6.46, -2.22, 47.41], [-2.6, 0.01, 47.41], [-6.48, 2.26, 47.42], [-2.59, 4.5, 44.75], [-6.48, -2.23, 44.75], [-2.59, 0.01, 44.75], [-6.48, 2.26, 44.75], [-3.89, 6.74, 43.91], [0.0, 4.5, 43.91], [-3.89, 2.25, 43.91], [0.0, 8.99, 43.91], [-3.88, 6.74, 41.24], [0.0, 4.5, 41.24], [-3.88, 2.26, 41.24], [0.0, 8.99, 41.24], [-5.18, 0.01, 40.41], [-1.29, 6.74, 40.41], [-5.18, 4.5, 40.41], [-1.29, 2.25, 40.41], [-5.18, 0.01, 37.74], [-1.29, 6.74, 37.74], [-5.18, 4.5, 37.74], [-1.29, 2.26, 37.74], [-6.48, 2.25, 36.91], [-2.59, 0.01, 36.91], [-6.48, -2.23, 36.91], [-2.59, 4.5, 36.91], [-6.48, 2.26, 34.23], [-2.59, 0.01, 34.23], [-6.48, -2.23, 34.23], [-2.59, 4.5, 34.23], [0.0, 8.99, 33.39], [-3.85, 2.25, 33.41], [-0.02, 4.53, 33.41], [-3.91, 6.71, 33.41], [-0.0, -0.01, 30.7], [-3.73, 2.25, 30.74], [-0.09, 4.62, 30.74], [-3.97, 6.6, 30.74], [-1.1, 2.32, 29.79], [-5.21, 4.27, 29.79], [-1.47, 6.86, 29.79], [-5.2, 0.0, 30.17], [-5.19, -0.0, 27.59]], "largest_force_eV_per_A": 0.032}, "notes_on_the_results": {"warnings": ["Alone, the slab of AlSb carries a field, by which its bare levels were moved 0.13 eV.", "Alone, the slab of AlSb has states deep in its gap, as a face that isn't fully reconstructed does. Its bare levels, the dipole and the work may therefore be far from a real surface's, and so may the line-up where the crystals hardly bond.", "Alone, the slab of AlSb has rearranged, moving an atom of Al by 3.0 Å. Its bare levels are that slab's, and the work is measured against it."]}, "run_times": ["structure search with the learned potential PET-MAD and D3 (161 atoms): 510 s on 16 vCPUs (AMD EPYC).", "r²SCAN+rVV10 potentials and edges of a bulk crystal in our DFT code, 2 runs (2 to 14 atoms): 6 to 8 s each on 16 vCPUs (AMD EPYC).", "HSE06 band edges of a bulk crystal in our DFT code, 2 runs (2 to 14 atoms): 11 to 15 s each on 16 vCPUs (AMD EPYC).", "r²SCAN+rVV10 relaxation of a slab in our DFT code, 7 runs (56 to 161 atoms): 44 to 496 s each on 16 vCPUs (AMD EPYC, Intel Xeon).", "r²SCAN+rVV10 single point of a slab in our DFT code, 7 runs (56 to 161 atoms): 59 to 554 s each on 16 vCPUs (AMD EPYC)."]}